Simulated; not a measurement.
{"formula": "SrHf4(AsO4)6", "space_group": "R-3", "property": "effective masses", "method": {"name": "r²SCAN without spin–orbit coupling or phonons, as the bare bands' conductivity masses, averaged over each edge's carriers at 300 K", "program": "The DFT code and BoltzTraP2 26.3.1", "known_error": "We have no test on bands as narrow as its holes', whose masses depend strongly on the functional, and whose real carriers often hop as small polarons, while in our tests the electrons' masses of 12 semiconductors were 8% off HSE06's."}, "notes": ["A carrier's mass is the harmonic mean over directions.", "The distance to the next band is the least at one k-point, among the states within 0.1 eV of the edge.", "A density-of-states mass gives the effective density of states at 300 K, and can lie under the conductivity mass where a band isn't parabolic.", "Coordinates of k are in the reciprocal axes of the conventional cell.", "The remaining notes are on the crystal's structure and ground state.", "The gap in r²SCAN is typically 20 to 30% too narrow, by our tests."], "values": {"electron_mass_mₑ": 0.6, "electron_masses_by_direction_mₑ": {"in the ab plane": 0.57, "along c": 0.68}, "electron_density_of_states_mass_mₑ": 0.58, "effective_density_of_conduction_states_at_300_K_per_cm3": 1.1e+19, "conduction_bottom_at": "Γ", "distance_to_the_next_conduction_band_eV": 0.45, "hole_mass_mₑ": 28, "hole_masses_by_direction_mₑ": {"in the ab plane": 35, "along c": 21}, "hole_density_of_states_mass_mₑ": 22, "effective_density_of_valence_states_at_300_K_per_cm3": 2.7e+21, "valence_top_at": "zone-boundary point k = (0, 0.5, 1)", "distance_to_the_next_valence_band_eV": 0.0}, "structure": {"cell": {"a": 8.931, "c": 23.975}, "sites": [["Sr", "3a", 0, 0, 0], ["Hf", "6c", 0, 0, 0.1466], ["Hf", "6c", 0, 0, 0.3553], ["As", "18f", 0.0058, 0.2863, 0.748], ["O", "18f", 0.0044, 0.8119, 0.1914], ["O", "18f", 0.0148, 0.182, 0.0866], ["O", "18f", 0.0746, 0.2184, 0.4012], ["O", "18f", 0.0819, 0.2162, 0.6963]], "relaxed_in": "r²SCAN", "starting_structure": "a guess, made by putting other elements into another crystal's structure, and relaxing or resizing it with learned potentials"}, "ground_state": {"method": "r²SCAN", "program": "dft", "energy_above_hull_meV_per_atom": 0, "magnetic_order": "none"}, "notes_on_the_results": {"notes": ["The valence band comes within 0.02 eV of its top at Γ too."]}, "run_times": {"this_property": ["r²SCAN single point with band energies, 5 runs (35 atoms, 16 k-points): from 12 s (bands at 19 k-points) to 2.6 min (bands at 320 k-points) on 16 vCPUs (AMD EPYC), summing to 6.2 min.", "r²SCAN single point with band energies (35 atoms, 16 k-points, bands at 1 k-point): 15 s on 4 vCPUs (AMD EPYC).", "BoltzTraP2, band interpolation and Boltzmann transport (35 atoms, 14 bands, 214 irreducible k-points): 6 s on 4 vCPUs (AMD EPYC).", "Together these used 1.7 vCPU-hours."]}}